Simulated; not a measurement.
{"property": "segregation of a dopant, solute or vacancy to a planar fault", "host": "BAs", "host_structure": "zinc-blende", "fault": "coherent twin boundary on (1 1 1)", "guest": "Ge on a site of As, at a charge of −1", "series": ["Guests on sites of As at the coherent twin boundary on (1 1 1) in zinc-blende BAs"], "definition": "A segregation energy is that of the cell with the guest at a site, less that with it at the reference, 7.3 Å from the fault's middle. A negative one means that the fault binds the guest. The twin is a rotated one, which keeps the crystal's polarity. The cell has a uniform background of opposite charge, and no free carriers. The record is for this charge alone, which needn't be the stable one. The fault is polar: in r²SCAN an electron's potential energy steps by −0.027 eV across it, as the height rises towards the cation face. So a negative guest lies 0.027 eV higher anywhere below the fault, until free carriers screen the step. Its energies are shifted to count from the crystal on the other side, with the repeated cell's own field taken out. Every method takes r²SCAN's step, so they agree more than they otherwise would. ", "method": "r²SCAN in VASP 6.6.1, with plane waves and PAW, in a fixed periodic cell of 288 sites, in which the faults lie 17 Å apart and the guest 11.7 Å from its images. The learned potential PET-MAD, which knows no charge, relaxed 24 starts, with the guest or its neighbours pushed off each site. r²SCAN relaxed every atom, from each ideal site, shaken and without symmetry. It took the PAW files As, B and Ge_d, and our own optimiser moved the atoms. Any Bader charges are critic2's, on VASP's grid, and any moments are within the PAW spheres. The plane waves had a cutoff of 400 eV, with Gaussian smearing of 0.01 eV, and energies are taken to zero width. The k-mesh was 2×2×1, shifted off Γ. Each final structure was run with and without spin, unless it had closed shells and a gap of over 0.4 eV, and the lower state kept. HSE06 and PBEsol repeated the main sites as single points on r²SCAN's structures, at 400 and 400 eV. The structures were scaled by 0.998 for PBEsol, which brings the pure host to that functional's own volume. HSE06 began from r²SCAN's spin, at the one k-point (¼, ¼, ¼) and with a coarser grid for the orbitals, and its energies add r²SCAN's change from those to its own mesh and grid. There is no spin–orbit coupling, and no vibration or temperature. Neighbours are listed out to 2.53 Å, or to 1.22 times the nearest one's distance if that is more. The clean fault's and the perfect crystal's values are from smaller cells, with their own meshes and cutoffs. VASP's warning BRMIX is harmless where it comes from starting a charged cell with neutral atoms' densities.", "known_errors": "No segregation energy has been checked against a measurement. Wider or longer cells moved ten guests' energies by 0.003 eV (3%) on average, and at most by 0.019. A search with about three times the starts, and harder shakes, changed one of 32 cases drawn at random by over 0.01 eV: an interstitial H, by 0.08. None of those guests had a lone pair. Any checks and tests that are quoted were made in another program, our DFT code, on like cells. On 33 cases in semiconductors, the two programs' segregation energies differed on average by 0.005 eV (2%) in r²SCAN and 0.004 (2%) in HSE06, and at most by 0.04 of 1.5 eV.", "segregation_energy_on_the_site_nearest_the_fault's_middle_eV": {"r2SCAN": -0.013, "HSE06": -0.02, "PBEsol": -0.017}, "agreement": "The methods agree on the sign. They span 0.007, or 42% of their mean size.", "sites": [{"height_ang": 1.05, "segregation_energy_eV": {"r2SCAN": -0.013, "HSE06": -0.02, "PBEsol": -0.017}, "r2SCAN": {"without_the_guest": {"stacking": "hexagonal", "neighbours_ang": "3 B at 2.074, 1 B at 2.094"}, "neighbours_ang": "3 B at 2.075, 1 B at 2.095", "move_off_the_site_ang": 0.0, "bader_charge_e": 0.4, "gap_on_a_mesh_that_misses_the_band_edges_eV": 1.31}}, {"height_ang": -1.74, "segregation_energy_eV": {"r2SCAN": 0.024, "HSE06": 0.022, "PBEsol": 0.023}, "r2SCAN": {"without_the_guest": {"stacking": "cubic", "neighbours_ang": "4 B at 2.073"}, "neighbours_ang": "4 B at 2.075", "move_off_the_site_ang": 0.0, "bader_charge_e": 0.4, "gap_on_a_mesh_that_misses_the_band_edges_eV": 1.3}}, {"height_ang": 3.81, "segregation_energy_eV": {"r2SCAN": -0.003}, "r2SCAN": {"without_the_guest": {"stacking": "cubic", "neighbours_ang": "4 B at 2.071"}, "neighbours_ang": "4 B at 2.073", "move_off_the_site_ang": 0.0, "bader_charge_e": 0.4, "gap_on_a_mesh_that_misses_the_band_edges_eV": 1.34}}, {"height_ang": -4.5, "segregation_energy_eV": {"r2SCAN": 0.03}, "r2SCAN": {"without_the_guest": {"stacking": "cubic", "neighbours_ang": "4 B at 2.073"}, "neighbours_ang": "4 B at 2.073", "move_off_the_site_ang": 0.0, "bader_charge_e": 0.4, "gap_on_a_mesh_that_misses_the_band_edges_eV": 1.33}}, {"height_ang": 6.57, "segregation_energy_eV": {"r2SCAN": -0.001}, "r2SCAN": {"without_the_guest": {"stacking": "cubic", "neighbours_ang": "4 B at 2.073"}, "neighbours_ang": "4 B at 2.074", "move_off_the_site_ang": 0.0, "bader_charge_e": 0.4, "gap_on_a_mesh_that_misses_the_band_edges_eV": 1.34}}, {"height_ang": -7.26, "role": "the reference", "stands_at_eV": 0.027, "r2SCAN": {"without_the_guest": {"stacking": "cubic", "neighbours_ang": "4 B at 2.073"}, "neighbours_ang": "4 B at 2.074", "move_off_the_site_ang": 0.0, "bader_charge_e": 0.4, "gap_on_a_mesh_that_misses_the_band_edges_eV": 1.34}}], "clean_fault_r2SCAN": {"energy_mJ_per_m2": 15.7, "expansion_along_the_normal_ang": 0.021, "volume_for_each_site_ang3": 13.73}, "perfect_crystal_r2SCAN": {"space_group": "F-43m (216)", "unstrained_cell_to_which_the_indices_refer": {"a_ang": 4.787, "b_ang": 4.787, "c_ang": 4.787, "alpha": 90.0, "beta": 90.0, "gamma": 90.0}, "bulk_modulus_at_fixed_shape_and_sites_GPa": 142, "unstrained_gap_on_its_own_denser_mesh_eV": 1.4}, "structures_r2SCAN": {"about": "The atoms are those nearest the guest, in Å from it, with z along the fault's normal.", "cell_ang": [[10.154, -5.862, 0.0], [0.0, 11.725, 0.0], [0.0, 0.0, 33.204]], "at_a_height_of_1.05_ang": ["Ge 0.000 0.000 0.000", "B 1.694 0.977 0.695", "B -1.694 0.977 0.696", "B 0.000 -1.956 0.695", "B 0.000 -0.001 -2.095", "As 1.698 0.980 2.754", "As 1.699 2.922 0.009", "As 3.380 0.010 0.008", "As -1.681 -2.933 0.008", "As 0.000 -1.960 2.754", "As -3.380 0.010 0.008", "As -1.697 0.980 2.754", "As -1.699 2.922 0.009", "As 1.681 -2.933 0.008", "As 1.681 0.970 -2.785", "As 0.000 -1.943 -2.785", "As -1.683 0.970 -2.784"], "at_the_reference": ["Ge 0.000 0.000 0.000", "B -1.694 -0.978 0.688", "B 1.694 -0.977 0.688", "B 0.000 1.956 0.689", "B 0.000 0.000 -2.075", "As 1.682 0.971 -2.763", "As 1.697 -0.980 2.750", "As -1.682 0.971 -2.763", "As -1.698 -0.980 2.750", "As 0.000 -1.942 -2.763", "As -0.001 1.960 2.750", "As 1.682 2.931 0.006", "As 3.380 -0.009 0.006", "As -1.698 -2.922 0.006", "As 1.698 -2.922 0.006", "As -3.380 -0.009 0.007", "As -1.682 2.931 0.006"]}, "run_times": ["r²SCAN relaxation of the perfect crystal, in VASP (2 atoms): 78 s on 16 vCPUs (AMD EPYC).", "r²SCAN relaxation of a fault, with single points of it and of the perfect crystal, in VASP, 2 runs (24 to 52 atoms): 210 to 814 s each on 32 vCPUs (AMD EPYC).", "a search of a guest's sites and forms on the learned potential PET-MAD (288 atoms): 215 s on 16 vCPUs (AMD EPYC).", "r²SCAN runs of the wide cell without a guest, in VASP, 2 runs (288 atoms): 1,029 to 4,587 s each on 32 vCPUs (AMD EPYC, Intel Xeon).", "r²SCAN relaxation and single point of a guest at one site, in VASP, 6 runs (288 atoms): 2,909 to 5,228 s each on 32 vCPUs (AMD EPYC, Intel Xeon).", "HSE06 single points on r²SCAN's structures, in VASP, 3 runs (288 atoms): 4,438 to 5,487 s each on 32 vCPUs (AMD EPYC, Intel Xeon).", "PBEsol search for the perfect crystal's volume, in VASP (2 atoms): 12 s on 16 vCPUs (AMD EPYC).", "PBEsol single points on r²SCAN's structures, in VASP, 3 runs (288 atoms): 409 to 571 s each on 32 vCPUs (AMD EPYC, Intel Xeon)."]}